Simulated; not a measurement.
{"material": "Pmc2₁ ScAlN₂(100) [wurtzite (11-20)] on P-4m2 HgCdTe₂(100) [zincblende (110)]", "family": "junctions of semiconductors and insulators", "design": {"substrate": "HgCdTe2", "film": "ScAlN2", "fit": 1}, "method": "One abrupt interface between two stoichiometric slabs in vacuum, at 0 K, with the film strained to the substrate. Indices are on the axes of each space group's standard setting. Each crystal was relaxed beforehand in r²SCAN+rVV10 in VASP. The learned potential PET-MAD ranked its faces and endings, and with D3 chose the arrangement, and but for magnetic metals and some other magnets set the film's thinning and inner displacements and each slab's far face, which DFT holds as they are. r²SCAN+rVV10 in our DFT code (PAW, 480 eV, dipole correction) relaxed up to 6 Å on each side of the interface, and the same atoms of each slab alone, for up to three pairs of endings. The values are those of the pair with the highest work of separation less the cost of its two cuts, which is the potential's less what the bare slabs gain in DFT. Band edges are those of the unstrained bulk crystals in HSE06, plus any spin–orbit shift from r²SCAN in VASP, lined up by the atoms' potentials in each slab's middle, and followed to the interface along any field there.", "check_against_measurements": {"summary": "The valence offsets were compared with published measurements on 103 pairs, whatever face was measured, and the conduction offsets on 40, many of them derived from measured gaps. They were 0.91 and 0.93 eV off (root mean square). Half of the valence offsets were within 0.38 eV, but 19 missed by over 1 eV, and the worst by 3.9 eV. Sorted afterwards, those with a face that is said to be made neutral by a partly filled plane, or with a warning of a field, did no better than predicting no change, and those with a gap of over 6 eV were about 1.2 eV off. The work and the dipole are unchecked. About a fifth of the library was added after this comparison: most of its magnets, ordered alloys and semimetals, every crystal of over 24 atoms, and those with Pr, Nd or a noble gas.", "properties": {"valence offset": {"bar": "missed, with a mean error in a change of 0.92 eV, against a bar of 0.35 and 1.76 for predicting no change", "least_change_taken_as_resolved": "0.95 eV"}, "conduction offset": {"bar": "missed, with a mean error in a change of 0.70 eV, against a bar of 0.35 and 1.42 for predicting no change", "least_change_taken_as_resolved": "0.95 eV"}}}, "warnings": ["Spin–orbit coupling may close or invert HgCdTe₂'s gap, which these edges don't allow for, so they may be out by a few tenths of an eV.", "Under this face, HgCdTe₂'s ordered cell has planes with unlike shares of Hg and Cd, where a random alloy's are alike. So its bare levels and the values belong to this ordering and ending, and needn't be the alloy's.", "Under this face, ScAlN₂'s ordered cell has planes with unlike shares of Sc and Al, where a random alloy's are alike. So its bare levels and the values belong to this ordering and ending, and needn't be the alloy's.", "HgCdTe₂ is a small ordered cell, which stands for a crystal whose mixed atoms are usually disordered. Its gap and band edges may differ from a random one's by a few tenths of an eV.", "ScAlN₂ is a small ordered cell, which stands for a crystal whose mixed atoms are usually disordered. Its gap and band edges may differ from a random one's by a few tenths of an eV.", "Nothing tests how far the two crystals would react in time, or whether this interface could be grown. Other faces, endings or oxygen contents can give very different values."], "caution": "Some of these results are doubtful; see the notes after them.", "substrate": {"formula": "HgCdTe2", "space_group": "P-4m2", "lattice_lengths_A": [4.609, 4.609, 6.555], "face": "(100)", "cells_in_the_ending": 1, "outer_planes_before_relaxing": "CdTe, HgTe at 2.3 Å", "on_the_relaxed_bare_face": "each element's outermost atom lies at a depth of 0.0 Å for Te, 0.8 Å for Cd and 2.4 Å for Hg", "hse06_gap_eV": 0.43, "r2scan_rvv10_gap_without_spin_orbit_coupling_eV": 0.29, "spin_orbit_coupling_included": true, "bare_ionisation_energy_eV": 5.1, "bare_electron_affinity_eV": 4.66}, "film": {"formula": "ScAlN2", "space_group": "Pmc2_1", "lattice_lengths_A": [3.322, 5.916, 4.934], "face": "(100)", "cells_in_the_ending": 1, "outer_planes_before_relaxing": "Sc₂N₂, Al₂N₂ at 1.7 Å", "on_the_relaxed_bare_face": "each element's outermost atom lies at a depth of 0.0 Å for Sc, 0.2 Å for N and 1.6 Å for Al", "note": "The lattice lengths are the unstrained crystal's, and the bare levels the strained film's.", "hse06_gap_eV": 4.21, "r2scan_rvv10_gap_without_spin_orbit_coupling_eV": 3.37, "spin_orbit_coupling_included": false, "bare_ionisation_energy_eV": 3.94, "bare_electron_affinity_eV": -0.27}, "fit": "4 cells of ScAlN₂(100) on 4 of HgCdTe₂(100), with [01-1] along [011], in 120.8 Å² and 272 atoms; the film is strained by +4.2% and −0.7% in the plane and −1.3% along its normal", "values": {"valence_offset_eV": -0.65, "conduction_offset_eV": 3.12, "work_of_separation_J_per_m2": 0.75, "shortest_distance_across_A": 2.17, "interface_dipole_eV": -1.81, "alignment": "straddling (type I), with the lower conduction edge in HgCdTe₂ and the higher valence edge in HgCdTe₂"}, "standard_errors": {}, "definitions": {"valence_offset_eV": "The film's valence edge less the substrate's.", "conduction_offset_eV": "The film's conduction edge less the substrate's.", "work_of_separation_J_per_m2": "The energy to part the interface into two relaxed slabs, with the film still strained.", "shortest_distance_across_A": "The shortest distance between an atom of the substrate and one of the film.", "interface_dipole_eV": "How far joining raises the film's levels against the substrate's, from where a common vacuum level puts them."}, "search": ["the learned potential PET-MAD, with D3's dispersion, relaxed 64 placings of 4 pairs of endings, and has a work of separation of 0.79 J/m² for this one", "HgCdTe₂ ends, before relaxing and in one cell of its face, in CdTe, HgTe at 2.3 Å", "ScAlN₂ ends, before relaxing and in one cell of its face, in Sc₂N₂, Al₂N₂ at 1.7 Å", "HgCdTe₂'s indices are on its ordered cell's axes, and its (100) is the (110) face of its parent zincblende", "ScAlN₂'s indices are on its ordered cell's axes, and its (100) is the (11-20) face of its parent wurtzite"], "other_endings": ["in the same DFT with HgCdTe₂ ending in HgTe, CdTe at 2.3 Å, which ranks 0.05 J/m² behind: valence offset −0.54 eV, conduction offset +3.24 eV, dipole −1.80 eV and work of separation 0.70 J/m², with a bare ionisation energy of 5.21 eV for HgCdTe₂ and N–Hg nearest across (its joined cell's furthest atom, of Hg, moved 1.64 Å; less sure, for states deep in a bare slab's gap and a rearranged joined cell)", "in the same DFT with ScAlN₂ ending in Al₂N₂, Sc₂N₂ at 1.7 Å, which ranks 0.17 J/m² behind: valence offset −1.92 eV, conduction offset +1.85 eV, dipole −0.19 eV and work of separation 0.58 J/m², with a bare ionisation energy of 6.83 eV for ScAlN₂ and N–Cd nearest across (its joined cell's furthest atom, of Cd, moved 1.31 Å; less sure, for states deep in a bare slab's gap and a rearranged joined cell)"], "bonding": "shortest distance across 2.17 Å (N–Cd, the film's atom first); contacts within 1.17 times their covalent radii and 0.7 Å of both atoms' shortest: N–Cd 3.3 per nm² at 2.17–2.32 Å, Sc–Te 4.1 per nm² at 2.88–3.18 Å", "structure": {"cell_A": [[4.609, 6.555, 0.0], [-13.827, 6.555, 0.0], [0.0, 0.0, 56.0]], "symbols": "Hg Te Cd Te Hg Te Cd Te Hg Te Cd Te Hg Te Cd Te Hg Te Cd Te Hg Te Cd Te Hg Te Cd Te Hg Te Cd Te Hg Te Cd Te Hg Te Cd Te Hg Te Cd Te Hg Te Cd Te Hg Te Cd Te Hg Te Cd Te Hg Te Cd Te Hg Te Cd Te Hg Te Cd Te Hg Te Cd Te Hg Te Cd Te Hg Te Cd Te Al Al N N Sc Sc N N Al Al N N Sc Sc N N Al Al N N Sc Sc N N Al Al N N Sc Sc N N Al Al N N Sc Sc N N Al Al N N Sc Sc N N Al Al N N Sc Sc N N Al Al N N Sc Sc N N Al Al N N Sc Sc N N Al Al N N Sc Sc N N Al Al N N Sc Sc N N Al Al N N Sc Sc N N Al Al N N Sc Sc N N Al Al N N Sc Sc N N Al Al N N Sc Sc N N Al Al N N Sc Sc N N Al Al N N Sc Sc N N Al Al N N Sc Sc N N Al Al N N Sc Sc N N Al Al N N Sc Sc N N Al Al N N Sc Sc N N Al Al N N Sc Sc N N Al Al N N Sc Sc N N Al Al N N Sc Sc N N", "substrate_atoms": 80, "positions_from_the_learned_potential_A": [[-9.22, 6.11, 8.18], [-6.92, 11.33, 7.38], [-6.91, 9.91, 9.82], [-9.22, 8.26, 9.93], [-9.22, 6.56, 12.21], [-6.91, 11.46, 12.21], [-6.91, 9.83, 14.51], [-9.22, 8.2, 14.51], [-9.22, 6.56, 16.81], [-6.91, 11.46, 16.81], [-6.91, 9.83, 19.12], [-9.22, 8.2, 19.12], [-9.22, 6.56, 21.42], [-6.91, 11.46, 21.42], [-6.91, 9.83, 23.73], [-9.22, 8.2, 23.73], [-9.42, 6.25, 25.71], [-7.14, 11.4, 26.14], [-6.88, 9.47, 28.29], [-9.19, 8.01, 28.03], [-4.61, 6.11, 8.18], [-6.92, 4.78, 7.38], [-6.91, 3.36, 9.82], [-4.61, 8.26, 9.93], [-4.61, 6.56, 12.21], [-6.91, 4.91, 12.21], [-2.3, 9.83, 14.51], [-4.61, 8.2, 14.51], [-4.61, 6.56, 16.81], [-6.91, 4.91, 16.81], [-2.3, 9.83, 19.12], [-4.61, 8.2, 19.12], [-4.61, 6.56, 21.42], [-6.91, 4.91, 21.42], [-2.3, 9.83, 23.73], [-4.61, 8.2, 23.73], [-4.49, 6.42, 25.88], [-6.92, 5.03, 26.05], [-6.63, 3.92, 28.65], [-4.29, 8.64, 27.89], [-9.22, 12.66, 8.18], [2.3, 4.78, 7.38], [2.31, 3.36, 9.82], [0.0, 1.7, 9.93], [0.0, 0.0, 12.21], [2.3, 4.91, 12.21], [-11.52, 9.83, 14.51], [-0.0, 1.65, 14.51], [0.0, 0.0, 16.81], [2.3, 4.91, 16.81], [-11.52, 9.83, 19.12], [-0.0, 1.65, 19.12], [0.0, 0.0, 21.42], [2.3, 4.91, 21.42], [-11.52, 9.83, 23.73], [-0.0, 1.65, 23.73], [4.41, 6.64, 25.97], [2.22, 4.8, 26.12], [-10.54, 10.41, 28.53], [-0.28, 1.16, 28.55], [-0.0, 6.11, 8.18], [-2.31, 4.78, 7.38], [-2.3, 3.36, 9.82], [0.0, 8.26, 9.93], [-0.0, 6.56, 12.21], [-2.3, 4.91, 12.21], [-2.3, 3.28, 14.51], [-0.0, 8.2, 14.51], [-0.0, 6.56, 16.81], [-2.3, 4.91, 16.81], [-2.3, 3.28, 19.12], [-0.0, 8.2, 19.12], [-0.0, 6.56, 21.42], [-2.3, 4.91, 21.42], [-2.3, 3.28, 23.73], [-0.0, 8.2, 23.73], [-0.16, 6.26, 25.76], [-2.37, 4.64, 26.27], [-2.57, 2.74, 28.54], [-0.44, 8.29, 27.77], [-8.65, 5.74, 48.3], [-7.83, 8.59, 48.3], [-8.4, 4.01, 48.62], [-7.31, 6.9, 48.59], [-4.71, 9.66, 47.05], [-6.07, 6.65, 47.03], [-9.9, 5.97, 46.94], [-5.69, 4.51, 46.96], [-8.87, 5.76, 45.31], [-7.64, 8.73, 45.32], [-3.75, 10.5, 45.37], [-7.31, 6.85, 45.36], [-4.67, 9.65, 43.71], [-6.11, 6.64, 43.71], [-9.9, 5.94, 43.71], [-5.66, 4.49, 43.71], [-8.88, 5.76, 42.07], [-7.63, 8.74, 42.07], [-3.74, 10.51, 42.07], [-7.32, 6.85, 42.07], [-4.67, 9.65, 40.43], [-6.11, 6.64, 40.44], [-9.9, 5.94, 40.43], [-5.66, 4.49, 40.43], [-8.88, 5.76, 38.79], [-7.63, 8.74, 38.8], [-3.74, 10.51, 38.8], [-7.32, 6.85, 38.8], [-4.67, 9.65, 37.16], [-6.11, 6.64, 37.16], [-9.9, 5.94, 37.16], [-5.66, 4.49, 37.16], [-8.88, 5.76, 35.52], [-7.63, 8.74, 35.52], [-3.74, 10.51, 35.52], [-7.32, 6.85, 35.52], [-4.69, 9.64, 33.91], [-6.12, 6.67, 33.8], [-9.94, 5.93, 33.95], [-5.68, 4.52, 33.84], [-8.95, 5.69, 32.31], [-7.68, 8.8, 32.24], [-3.79, 10.45, 32.23], [-7.45, 6.88, 32.19], [-4.78, 9.51, 30.65], [-6.33, 6.8, 30.51], [-10.12, 5.81, 30.88], [-5.85, 4.71, 30.58], [-1.74, 2.47, 48.3], [-0.92, 5.31, 48.3], [-1.49, 0.73, 48.62], [-0.4, 3.62, 48.59], [2.2, 6.38, 47.05], [0.84, 3.37, 47.03], [-2.99, 2.69, 46.94], [-12.6, 7.79, 46.96], [-1.96, 2.48, 45.31], [-0.73, 5.46, 45.32], [3.16, 7.22, 45.37], [-0.4, 3.58, 45.36], [2.25, 6.38, 43.71], [0.81, 3.36, 43.71], [-2.99, 2.66, 43.71], [-12.57, 7.77, 43.71], [-1.97, 2.48, 42.07], [-0.72, 5.46, 42.07], [3.17, 7.23, 42.07], [-0.41, 3.57, 42.07], [2.25, 6.38, 40.43], [0.81, 3.36, 40.44], [-2.99, 2.66, 40.43], [-12.57, 7.77, 40.43], [-1.97, 2.48, 38.79], [-0.72, 5.46, 38.8], [3.17, 7.23, 38.8], [-0.41, 3.57, 38.8], [2.25, 6.38, 37.16], [0.81, 3.36, 37.16], [-2.99, 2.66, 37.16], [-12.57, 7.77, 37.16], [-1.97, 2.48, 35.52], [-0.72, 5.46, 35.52], [3.17, 7.23, 35.52], [-0.41, 3.57, 35.52], [2.22, 6.43, 33.83], [0.8, 3.37, 33.87], [-3.0, 2.66, 33.88], [-12.59, 7.8, 33.97], [-1.99, 2.58, 32.2], [-0.67, 5.52, 32.28], [-1.42, 0.76, 32.15], [-0.39, 3.63, 32.16], [2.31, 6.38, 30.54], [0.86, 3.19, 30.59], [-3.16, 3.0, 30.73], [-12.33, 7.89, 31.0], [-2.89, 7.38, 48.3], [-6.68, 3.67, 48.3], [-2.64, 5.65, 48.62], [-1.55, 8.54, 48.59], [-3.56, 4.74, 47.05], [-0.31, 8.28, 47.03], [-4.14, 7.61, 46.94], [0.07, 6.15, 46.96], [-3.11, 7.4, 45.31], [-6.49, 3.82, 45.32], [-2.6, 5.58, 45.37], [-1.55, 8.49, 45.36], [-3.52, 4.74, 43.71], [-0.34, 8.27, 43.71], [-4.14, 7.58, 43.71], [0.1, 6.13, 43.71], [-3.12, 7.4, 42.07], [-6.48, 3.82, 42.07], [-2.59, 5.59, 42.07], [-1.56, 8.49, 42.07], [-3.52, 4.74, 40.43], [-0.34, 8.27, 40.44], [-4.14, 7.58, 40.43], [0.1, 6.13, 40.43], [-3.12, 7.4, 38.79], [-6.48, 3.82, 38.8], [-2.59, 5.59, 38.8], [-1.56, 8.49, 38.8], [-3.52, 4.74, 37.16], [-0.34, 8.27, 37.16], [-4.14, 7.58, 37.16], [0.1, 6.13, 37.16], [-3.12, 7.4, 35.52], [-6.48, 3.82, 35.52], [-2.59, 5.59, 35.52], [-1.56, 8.49, 35.52], [-3.52, 4.74, 33.89], [-0.37, 8.29, 33.85], [-4.16, 7.58, 33.98], [0.08, 6.17, 33.95], [-3.17, 7.43, 32.35], [-6.54, 3.86, 32.21], [-2.58, 5.64, 32.23], [-1.62, 8.54, 32.17], [-3.75, 5.02, 30.67], [-0.25, 8.27, 30.61], [-4.54, 7.44, 31.07], [0.37, 6.4, 30.99], [-9.8, 10.66, 48.3], [0.24, 0.39, 48.3], [-9.55, 8.92, 48.62], [-8.46, 11.81, 48.59], [-10.47, 8.02, 47.05], [-7.22, 11.56, 47.03], [2.77, 4.33, 46.94], [-6.84, 9.42, 46.96], [-10.02, 10.68, 45.31], [-13.4, 7.09, 45.32], [-9.51, 8.86, 45.37], [-8.46, 11.77, 45.36], [-10.43, 8.01, 43.71], [-7.26, 11.55, 43.71], [2.77, 4.3, 43.71], [-6.81, 9.4, 43.71], [-10.03, 10.67, 42.07], [-13.39, 7.1, 42.07], [-9.5, 8.87, 42.07], [-8.48, 11.77, 42.07], [-10.43, 8.01, 40.43], [-7.26, 11.55, 40.44], [2.77, 4.3, 40.43], [-6.81, 9.4, 40.43], [-10.03, 10.67, 38.79], [-13.39, 7.1, 38.8], [-9.5, 8.87, 38.8], [-8.48, 11.77, 38.8], [-10.43, 8.01, 37.16], [-7.26, 11.55, 37.16], [2.77, 4.3, 37.16], [-6.81, 9.4, 37.16], [-10.03, 10.67, 35.52], [-13.39, 7.1, 35.52], [-9.5, 8.87, 35.52], [-8.48, 11.77, 35.52], [-10.45, 8.01, 33.87], [-7.27, 11.54, 33.86], [2.75, 4.33, 33.87], [-6.83, 9.41, 33.88], [-10.07, 10.67, 32.23], [-13.38, 7.15, 32.34], [-9.52, 8.89, 32.23], [-8.54, 11.8, 32.22], [-10.35, 7.83, 30.66], [-7.32, 11.68, 30.59], [2.69, 4.3, 30.59], [-6.85, 9.55, 30.65]], "relaxed_positions_A": [[-9.22, 6.11, 8.18], [-6.92, 11.33, 7.38], [-6.91, 9.91, 9.82], [-9.22, 8.26, 9.93], [-9.22, 6.56, 12.21], [-6.91, 11.46, 12.21], [-6.91, 9.83, 14.51], [-9.22, 8.2, 14.51], [-9.22, 6.56, 16.81], [-6.91, 11.46, 16.81], [-6.91, 9.83, 19.12], [-9.22, 8.2, 19.12], [-9.22, 6.56, 21.42], [-6.91, 11.46, 21.42], [-6.91, 9.83, 23.73], [-9.22, 8.2, 23.73], [-9.45, 6.2, 25.69], [-7.17, 11.38, 26.15], [-6.93, 9.37, 28.35], [-9.3, 8.07, 27.95], [-4.61, 6.11, 8.18], [-6.92, 4.78, 7.38], [-6.91, 3.36, 9.82], [-4.61, 8.26, 9.93], [-4.61, 6.56, 12.21], [-6.91, 4.91, 12.21], [-2.3, 9.83, 14.51], [-4.61, 8.2, 14.51], [-4.61, 6.56, 16.81], [-6.91, 4.91, 16.81], [-2.3, 9.83, 19.12], [-4.61, 8.2, 19.12], [-4.61, 6.56, 21.42], [-6.91, 4.91, 21.42], [-2.3, 9.83, 23.73], [-4.61, 8.2, 23.73], [-4.48, 6.49, 26.0], [-6.9, 5.07, 26.04], [-6.58, 3.95, 28.66], [-4.3, 8.83, 27.72], [-9.22, 12.66, 8.18], [2.3, 4.78, 7.38], [2.31, 3.36, 9.82], [0.0, 1.7, 9.93], [0.0, 0.0, 12.21], [2.3, 4.91, 12.21], [-11.52, 9.83, 14.51], [0.0, 1.65, 14.51], [0.0, 0.0, 16.81], [2.3, 4.91, 16.81], [-11.52, 9.83, 19.12], [0.0, 1.65, 19.12], [0.0, 0.0, 21.42], [2.3, 4.91, 21.42], [-11.52, 9.83, 23.73], [0.0, 1.65, 23.73], [4.36, 6.6, 25.93], [2.18, 4.79, 26.11], [-10.5, 10.52, 28.56], [-0.26, 1.09, 28.51], [-0.0, 6.11, 8.18], [-2.31, 4.78, 7.38], [-2.3, 3.36, 9.82], [0.0, 8.26, 9.93], [0.0, 6.56, 12.21], [-2.3, 4.91, 12.21], [-2.3, 3.28, 14.51], [0.0, 8.2, 14.51], [0.0, 6.56, 16.81], [-2.3, 4.91, 16.81], [-2.3, 3.28, 19.12], [0.0, 8.2, 19.12], [0.0, 6.56, 21.42], [-2.3, 4.91, 21.42], [-2.3, 3.28, 23.73], [0.0, 8.2, 23.73], [-0.21, 6.25, 25.76], [-2.39, 4.62, 26.29], [-2.55, 2.67, 28.57], [-0.45, 8.32, 27.72], [-8.64, 5.73, 48.28], [-7.82, 8.57, 48.29], [-8.39, 4.0, 48.6], [-7.3, 6.89, 48.58], [-4.7, 9.65, 47.03], [-6.06, 6.63, 47.02], [-9.9, 5.96, 46.93], [-5.68, 4.5, 46.95], [-8.86, 5.75, 45.3], [-7.63, 8.72, 45.3], [-3.74, 10.49, 45.36], [-7.3, 6.84, 45.35], [-4.66, 9.64, 43.7], [-6.1, 6.62, 43.7], [-9.9, 5.92, 43.7], [-5.65, 4.48, 43.7], [-8.88, 5.75, 42.06], [-7.63, 8.73, 42.06], [-3.74, 10.5, 42.06], [-7.32, 6.84, 42.06], [-4.66, 9.64, 40.42], [-6.1, 6.62, 40.42], [-9.9, 5.92, 40.42], [-5.65, 4.48, 40.42], [-8.88, 5.75, 38.78], [-7.63, 8.73, 38.78], [-3.74, 10.5, 38.78], [-7.32, 6.84, 38.78], [-4.66, 9.64, 37.14], [-6.1, 6.62, 37.14], [-9.9, 5.92, 37.14], [-5.65, 4.48, 37.14], [-8.88, 5.75, 35.5], [-7.63, 8.73, 35.5], [-3.74, 10.5, 35.5], [-7.32, 6.84, 35.5], [-4.68, 9.64, 33.89], [-6.12, 6.66, 33.81], [-9.92, 5.92, 33.93], [-5.67, 4.51, 33.83], [-8.95, 5.68, 32.3], [-7.66, 8.77, 32.25], [-3.78, 10.44, 32.2], [-7.43, 6.86, 32.19], [-4.73, 9.47, 30.62], [-6.31, 6.77, 30.51], [-10.13, 5.83, 30.88], [-5.82, 4.69, 30.59], [-1.73, 2.45, 48.28], [-0.91, 5.3, 48.29], [-1.48, 0.72, 48.6], [-0.39, 3.61, 48.58], [2.21, 6.37, 47.03], [0.85, 3.36, 47.02], [-2.98, 2.68, 46.93], [-12.6, 7.77, 46.95], [-1.95, 2.47, 45.3], [-0.72, 5.44, 45.3], [3.17, 7.21, 45.36], [-0.39, 3.57, 45.35], [2.25, 6.36, 43.7], [0.81, 3.35, 43.7], [-2.98, 2.65, 43.7], [-12.57, 7.75, 43.7], [-1.96, 2.47, 42.06], [-0.71, 5.45, 42.06], [3.18, 7.22, 42.06], [-0.4, 3.56, 42.06], [2.25, 6.36, 40.42], [0.81, 3.35, 40.42], [-2.98, 2.65, 40.42], [-12.57, 7.75, 40.42], [-1.96, 2.47, 38.78], [-0.71, 5.45, 38.78], [3.18, 7.22, 38.78], [-0.4, 3.56, 38.78], [2.25, 6.36, 37.14], [0.81, 3.35, 37.14], [-2.98, 2.65, 37.14], [-12.57, 7.75, 37.14], [-1.96, 2.47, 35.5], [-0.71, 5.45, 35.5], [3.18, 7.22, 35.5], [-0.4, 3.56, 35.5], [2.23, 6.43, 33.82], [0.81, 3.36, 33.85], [-2.99, 2.66, 33.87], [-12.58, 7.79, 33.96], [-1.98, 2.56, 32.21], [-0.65, 5.52, 32.27], [-1.41, 0.75, 32.15], [-0.39, 3.62, 32.16], [2.31, 6.39, 30.54], [0.86, 3.23, 30.58], [-3.15, 2.97, 30.74], [-12.31, 7.97, 31.03], [-2.88, 7.37, 48.28], [-6.67, 3.66, 48.29], [-2.63, 5.64, 48.6], [-1.54, 8.52, 48.58], [-3.55, 4.73, 47.03], [-0.3, 8.27, 47.02], [-4.13, 7.6, 46.93], [0.08, 6.13, 46.95], [-3.1, 7.39, 45.3], [-6.48, 3.81, 45.3], [-2.59, 5.57, 45.36], [-1.54, 8.48, 45.35], [-3.51, 4.73, 43.7], [-0.34, 8.26, 43.7], [-4.14, 7.56, 43.7], [0.11, 6.12, 43.7], [-3.11, 7.38, 42.06], [-6.47, 3.81, 42.06], [-2.58, 5.58, 42.06], [-1.56, 8.48, 42.06], [-3.51, 4.73, 40.42], [-0.34, 8.26, 40.42], [-4.14, 7.56, 40.42], [0.11, 6.12, 40.42], [-3.11, 7.38, 38.78], [-6.47, 3.81, 38.78], [-2.58, 5.58, 38.78], [-1.56, 8.48, 38.78], [-3.51, 4.73, 37.14], [-0.34, 8.26, 37.14], [-4.14, 7.56, 37.14], [0.11, 6.12, 37.14], [-3.11, 7.38, 35.5], [-6.47, 3.81, 35.5], [-2.58, 5.58, 35.5], [-1.56, 8.48, 35.5], [-3.51, 4.74, 33.87], [-0.36, 8.29, 33.83], [-4.16, 7.58, 33.96], [0.09, 6.17, 33.94], [-3.16, 7.41, 32.34], [-6.53, 3.84, 32.21], [-2.56, 5.62, 32.22], [-1.61, 8.52, 32.15], [-3.7, 5.02, 30.64], [-0.26, 8.27, 30.6], [-4.48, 7.41, 30.99], [0.36, 6.39, 30.95], [-9.8, 10.65, 48.28], [0.24, 0.38, 48.29], [-9.55, 8.91, 48.6], [-8.46, 11.8, 48.58], [-10.46, 8.01, 47.03], [-7.22, 11.55, 47.02], [2.78, 4.32, 46.93], [-6.83, 9.41, 46.95], [-10.02, 10.67, 45.3], [-13.39, 7.08, 45.3], [-9.51, 8.85, 45.36], [-8.46, 11.76, 45.35], [-10.42, 8.0, 43.7], [-7.25, 11.54, 43.7], [2.78, 4.29, 43.7], [-6.81, 9.39, 43.7], [-10.03, 10.66, 42.06], [-13.39, 7.09, 42.06], [-9.5, 8.86, 42.06], [-8.47, 11.75, 42.06], [-10.42, 8.0, 40.42], [-7.25, 11.54, 40.42], [2.78, 4.29, 40.42], [-6.81, 9.39, 40.42], [-10.03, 10.66, 38.78], [-13.39, 7.09, 38.78], [-9.5, 8.86, 38.78], [-8.47, 11.75, 38.78], [-10.42, 8.0, 37.14], [-7.25, 11.54, 37.14], [2.78, 4.29, 37.14], [-6.81, 9.39, 37.14], [-10.03, 10.66, 35.5], [-13.39, 7.09, 35.5], [-9.5, 8.86, 35.5], [-8.47, 11.75, 35.5], [-10.44, 8.01, 33.85], [-7.26, 11.55, 33.85], [2.76, 4.33, 33.85], [-6.82, 9.41, 33.87], [-10.05, 10.66, 32.23], [-13.36, 7.15, 32.32], [-9.49, 8.89, 32.22], [-8.51, 11.8, 32.2], [-10.36, 7.85, 30.65], [-7.29, 11.63, 30.57], [2.7, 4.33, 30.61], [-6.8, 9.51, 30.67]], "largest_force_eV_per_A": 0.044}, "notes_on_the_results": {"warnings": ["Alone, the slab of ScAlN₂ has states deep in its gap, as a face that isn't fully reconstructed does. Its bare levels, the dipole and the work may therefore be far from a real surface's, and so may the line-up where the crystals hardly bond.", "The joined cell has rearranged, moving an atom of Cd in HgCdTe₂ by 1.3 Å, and another search could end elsewhere."]}, "run_times": ["structure search with the learned potential PET-MAD and D3 (272 atoms): 783 s on 16 vCPUs (AMD EPYC).", "r²SCAN+rVV10 potentials and edges of a bulk crystal in our DFT code, 2 runs (4 to 8 atoms): 4 s each on 16 vCPUs (AMD EPYC).", "HSE06 band edges of a bulk crystal in our DFT code, 2 runs (4 to 8 atoms): 5 to 8 s each on 16 vCPUs (AMD EPYC).", "r²SCAN+rVV10 relaxation of a slab in our DFT code, 7 runs (80 to 272 atoms): 63 to 1,553 s each on 16 vCPUs (AMD EPYC, Intel Xeon).", "r²SCAN+rVV10 single point of a slab in our DFT code, 3 runs (272 atoms): 498 to 1,603 s each on 60 vCPUs (AMD EPYC, Intel Xeon).", "r²SCAN+rVV10 single point of a slab in our DFT code, 4 runs (80 to 192 atoms): 105 to 223 s each on 16 vCPUs (AMD EPYC, Intel Xeon)."]}